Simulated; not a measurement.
{"material": "R-3m PdCoO₂(01-12) on F-43m GaAs(110)", "family": "metals on semiconductors and insulators", "design": {"substrate": "GaAs", "film": "PdCoO2", "fit": 1}, "method": "One abrupt interface between two stoichiometric slabs in vacuum, at 0 K, with the film strained to the substrate. Indices are on the axes of each space group's standard setting. Each crystal was relaxed beforehand in r²SCAN+rVV10 in VASP. The learned potential PET-MAD ranked its faces and endings, and with D3 chose the arrangement, and but for magnetic metals and some other magnets set the film's thinning and inner displacements and each slab's far face, which DFT holds as they are. r²SCAN+rVV10 in our DFT code (PAW, 480 eV, dipole correction) relaxed up to 6 Å on each side of the interface, and the same atoms of each slab alone, for up to three pairs of endings. The values are those of the pair with the highest work of separation less the cost of its two cuts, which is the potential's less what the bare slabs gain in DFT. Band edges are those of the unstrained bulk crystals in HSE06, plus any spin–orbit shift from r²SCAN in VASP, lined up by the atoms' potentials in each slab's middle, and followed to the interface along any field there.", "check_against_measurements": {"summary": "The barriers were compared with published measurements on 249 pairs, whatever face was measured and with a pair's two barriers related by its measured gap, and were 0.45 eV off for electrons and 0.53 for holes (root mean square), with the largest misses on wide gaps. Their differences between two substrates under one metal beat predicting none, though for electrons only narrowly without the gaps of over 5 eV, but those between two metals on one substrate didn't: they were 0.44 eV off against 0.38, though 70% of those measured at 0.2 eV or more had the right sign. The works were compared with those of 62 pairs, mostly from liquid drops on ceramics or glass and then raised by 28% (the median by which the solid metals' calculated surface energies exceed their liquids' measured surface tensions), and were 0.76 J/m² too high on average, most of all on nitrides, SiC and diamond, and their differences were worse than predicting none (1.04 against 0.54 J/m²). The dipole is unchecked. Where two metals' barriers were calculated to differ by 0.65 eV or more, the measured difference was typically a third of that, so a ranking of metals is the calculation's, and may not hold in real contacts. The 25 electron barriers that were calculated at 0.6 eV or less, with 1.5 eV or more for holes, were 0.5 eV too low on average. About a fifth of the library was added after this comparison: most of its magnets, ordered alloys and semimetals, every crystal of over 24 atoms, and those with Pr, Nd or a noble gas. Eleven electron barriers with those metals, seven of them Cr's, were then 0.77 eV off, or 0.43 without Cr on BN, which was 2.2 eV too low. Three more were stopped unfinished.", "properties": {"electron barrier": {"bar": "missed, with an error in a change of substrate of 0.63 eV, against a bar of 0.40 and 1.31 for predicting no change", "least_change_taken_as_resolved": "0.65 eV"}, "hole barrier": {"bar": "missed, with an error in a change of substrate of 0.80 eV, against a bar of 0.40 and 1.71 for predicting no change", "least_change_taken_as_resolved": "0.8 eV"}}, "failed": {"a barrier's change between two metals on one substrate": "an error of 0.44 eV, against a bar of 0.40 and 0.38 for predicting no change", "work of separation": "an error in a change of 1.04 J/m², against a bar of 0.45 and 0.54 for predicting no change"}}, "warnings": ["Nothing tests how far the two crystals would react in time, or whether this interface could be grown. Other faces, endings or oxygen contents can give very different values."], "caution": "Some of these results are doubtful; see the notes after them.", "substrate": {"formula": "GaAs", "space_group": "F-43m", "lattice_lengths_A": [5.65, 5.65, 5.65], "face": "(110)", "cells_in_the_ending": 1, "outer_planes_before_relaxing": "GaAs, GaAs at 2.0 Å", "on_the_relaxed_bare_face": "each element's outermost atom lies at a depth of 0.0 Å for As and 0.7 Å for Ga", "hse06_gap_eV": 1.31, "r2scan_rvv10_gap_without_spin_orbit_coupling_eV": 1.02, "spin_orbit_coupling_included": true, "bare_ionisation_energy_eV": 5.16, "bare_electron_affinity_eV": 3.86}, "film": {"formula": "PdCoO2", "space_group": "R-3m", "lattice_lengths_A": [2.817, 2.817, 17.74], "face": "(01-12)", "cells_in_the_ending": 1, "outer_planes_before_relaxing": "O, PdCo at 0.5 Å, O at 1.1 Å, O at 2.4 Å", "on_the_relaxed_bare_face": "each element's outermost atom lies at a depth of 0.0 Å for O, 0.6 Å for Co and 0.6 Å for Pd", "note": "The lattice lengths are the unstrained crystal's, and the bare levels the strained film's.", "bare_work_function_eV": 5.13}, "fit": "4 cells of PdCoO₂(01-12) on 3 of GaAs(110), with [2-1-10] along [001], in 67.7 Å² and 152 atoms; the film is strained by +0.3% and −2.3% in the plane and +1.1% along its normal", "values": {"electron_barrier_eV": 0.73, "hole_barrier_eV": 0.58, "work_of_separation_J_per_m2": 0.94, "shortest_distance_across_A": 1.9, "interface_dipole_eV": 0.54}, "standard_errors": {}, "definitions": {"electron_barrier_eV": "The substrate's conduction edge less the Fermi level.", "hole_barrier_eV": "The Fermi level less the substrate's valence edge.", "work_of_separation_J_per_m2": "The energy to part the interface into two relaxed slabs, with the film still strained.", "shortest_distance_across_A": "The shortest distance between an atom of the substrate and one of the film.", "interface_dipole_eV": "How far joining raises the film's levels against the substrate's, from where a common vacuum level puts them."}, "search": ["the learned potential PET-MAD, with D3's dispersion, relaxed 32 placings, and has a work of separation of 0.92 J/m² for this one", "GaAs ends, before relaxing and in one cell of its face, in GaAs, GaAs at 2.0 Å", "PdCoO₂ ends, before relaxing and in one cell of its face, in O, PdCo at 0.5 Å, O at 1.1 Å, O at 2.4 Å"], "other_endings": [], "bonding": "shortest distance across 1.90 Å (O–As, the film's atom first); contacts within 1.17 times their covalent radii and 0.7 Å of both atoms' shortest: O–As 1.5 per nm² at 1.90 Å, O–Ga 1.5 per nm² at 1.94 Å, Co–Ga 1.5 per nm² at 2.40 Å, Co–As 1.5 per nm² at 2.43 Å, Pd–Ga 1.5 per nm² at 2.43 Å, Pd–As 1.5 per nm² at 2.48 Å", "structure": {"cell_A": [[0.0, 5.65, 0.0], [-11.985, 0.0, 0.0], [0.0, 0.0, 48.0]], "symbols": "Ga As Ga As Ga As Ga As Ga As Ga As Ga As Ga As Ga As Ga As Ga As Ga As Ga As Ga As Ga As Ga As Ga As Ga As Ga As Ga As Ga As Ga As Ga As Ga As Ga As Ga As Ga As Ga As Ga As Ga As Ga As Ga As Ga As Ga As Ga As Ga As O Co Pd O O Co Pd O O Co Pd O O Co Pd O O Co Pd O O Co Pd O O Co Pd O O Co Pd O O Co Pd O O Co Pd O O Co Pd O O Co Pd O O Co Pd O O Co Pd O O Co Pd O O Co Pd O O Co Pd O O Co Pd O O Co Pd O O Co Pd O", "substrate_atoms": 72, "positions_from_the_learned_potential_A": [[-6.0, 2.42, 7.39], [-8.0, 1.23, 6.72], [-7.99, 0.01, 8.88], [-6.0, 4.25, 8.98], [-5.99, 2.81, 10.98], [-7.99, 1.39, 10.94], [-7.99, 0.0, 12.96], [-5.99, 4.24, 12.96], [-5.99, 2.82, 14.96], [-7.99, 1.41, 14.96], [-7.99, 0.0, 16.95], [-5.99, 4.24, 16.95], [-5.99, 2.82, 18.95], [-7.99, 1.41, 18.95], [-7.99, 0.0, 20.95], [-5.99, 4.24, 20.95], [-5.99, 2.82, 22.94], [-7.99, 1.41, 22.94], [-8.01, 5.64, 24.93], [-6.0, 4.24, 24.95], [-5.98, 2.66, 26.82], [-8.02, 1.37, 26.97], [-8.03, 5.48, 28.83], [-5.97, 4.21, 28.67], [-2.0, 2.42, 7.39], [-4.0, 1.23, 6.72], [-4.0, 0.01, 8.88], [-2.0, 4.25, 8.98], [-2.0, 2.81, 10.98], [-4.0, 1.39, 10.94], [-3.99, 0.0, 12.96], [-2.0, 4.24, 12.96], [-2.0, 2.82, 14.96], [-3.99, 1.41, 14.96], [-3.99, 0.0, 16.95], [-2.0, 4.24, 16.95], [-2.0, 2.82, 18.95], [-3.99, 1.41, 18.95], [-3.99, 0.0, 20.95], [-2.0, 4.24, 20.95], [-2.0, 2.82, 22.94], [-3.99, 1.41, 22.94], [-3.97, 5.63, 24.92], [-1.99, 4.24, 24.95], [-2.0, 2.87, 26.99], [-3.96, 1.41, 26.91], [-4.03, 0.05, 28.9], [-2.06, 4.36, 28.91], [-9.99, 2.42, 7.39], [-0.01, 1.23, 6.72], [-0.0, 0.01, 8.88], [-9.99, 4.25, 8.98], [-9.99, 2.81, 10.98], [-0.0, 1.39, 10.94], [-11.98, 0.0, 12.96], [-9.99, 4.24, 12.96], [-9.99, 2.82, 14.96], [0.0, 1.41, 14.96], [0.0, 0.0, 16.95], [-9.99, 4.24, 16.95], [-9.99, 2.82, 18.95], [-11.98, 1.41, 18.95], [-11.98, 0.0, 20.95], [-9.99, 4.24, 20.95], [-9.99, 2.82, 22.94], [0.0, 1.41, 22.94], [-0.01, 0.02, 24.94], [-10.0, 4.25, 24.94], [-9.97, 2.83, 26.93], [-11.98, 1.5, 26.88], [-0.02, 5.64, 28.73], [-10.04, 4.22, 28.92], [-4.64, 0.69, 41.28], [-3.63, 4.93, 40.69], [-6.49, 0.69, 40.65], [-2.44, 0.69, 40.19], [-4.04, 4.93, 38.89], [-2.94, 0.69, 38.35], [-5.94, 4.93, 38.32], [-1.84, 4.93, 37.78], [-3.46, 0.69, 36.53], [-2.36, 4.93, 35.97], [-5.35, 0.69, 35.96], [-1.25, 0.69, 35.39], [-2.88, 4.89, 34.16], [-1.79, 0.64, 33.57], [-4.78, 4.94, 33.61], [-6.66, 4.97, 33.03], [-2.34, 0.58, 31.73], [-7.2, 5.08, 31.13], [-4.27, 0.74, 31.21], [-6.15, 0.84, 30.54], [-10.63, 0.69, 41.28], [-9.62, 4.93, 40.69], [-0.5, 0.69, 40.65], [-8.44, 0.69, 40.19], [-10.03, 4.93, 38.89], [-8.93, 0.69, 38.35], [-11.93, 4.93, 38.32], [-7.83, 4.93, 37.78], [-9.45, 0.69, 36.53], [-8.35, 4.93, 35.97], [-11.35, 0.69, 35.96], [-7.24, 0.7, 35.4], [-8.87, 4.96, 34.15], [-7.76, 0.73, 33.58], [-10.77, 4.92, 33.6], [-0.68, 4.89, 33.01], [-8.28, 0.8, 31.77], [-1.22, 4.76, 31.17], [-10.19, 0.69, 31.24], [-0.12, 0.59, 30.55], [-4.64, 3.51, 41.28], [-3.63, 2.1, 40.69], [-6.49, 3.51, 40.65], [-2.44, 3.51, 40.19], [-4.04, 2.1, 38.89], [-2.94, 3.51, 38.35], [-5.94, 2.1, 38.32], [-1.84, 2.1, 37.78], [-3.46, 3.52, 36.53], [-2.36, 2.1, 35.97], [-5.35, 3.51, 35.96], [-1.25, 3.51, 35.41], [-2.89, 2.07, 34.16], [-1.78, 3.47, 33.6], [-4.78, 2.12, 33.6], [-6.66, 2.16, 33.0], [-2.31, 3.4, 31.81], [-7.18, 2.2, 31.18], [-4.19, 3.52, 31.22], [-6.1, 3.64, 30.46], [-10.63, 3.51, 41.28], [-9.62, 2.1, 40.69], [-0.5, 3.51, 40.65], [-8.44, 3.51, 40.19], [-10.03, 2.1, 38.89], [-8.93, 3.51, 38.35], [-11.93, 2.1, 38.32], [-7.83, 2.1, 37.78], [-9.45, 3.52, 36.53], [-8.35, 2.1, 35.97], [-11.35, 3.51, 35.96], [-7.24, 3.52, 35.39], [-8.88, 2.14, 34.15], [-7.77, 3.57, 33.56], [-10.77, 2.1, 33.58], [-0.68, 2.04, 33.03], [-8.29, 3.62, 31.72], [-1.19, 2.0, 31.23], [-10.23, 3.46, 31.25], [-0.12, 3.35, 30.68]], "relaxed_positions_A": [[-6.0, 2.42, 7.39], [-8.0, 1.23, 6.72], [-7.99, 0.01, 8.88], [-6.0, 4.25, 8.98], [-5.99, 2.81, 10.98], [-7.99, 1.39, 10.94], [-7.99, 0.0, 12.96], [-5.99, 4.24, 12.96], [-5.99, 2.82, 14.96], [-7.99, 1.41, 14.96], [-7.99, 0.0, 16.95], [-5.99, 4.24, 16.95], [-5.99, 2.82, 18.95], [-7.99, 1.41, 18.95], [-7.99, 0.0, 20.95], [-5.99, 4.24, 20.95], [-5.99, 2.82, 22.94], [-7.99, 1.41, 22.94], [-8.0, 5.64, 24.94], [-6.0, 4.24, 24.95], [-5.99, 2.66, 26.84], [-8.02, 1.36, 26.96], [-8.08, 5.53, 28.9], [-6.01, 4.25, 28.65], [-2.0, 2.42, 7.39], [-4.0, 1.23, 6.72], [-4.0, 0.01, 8.88], [-2.0, 4.25, 8.98], [-2.0, 2.81, 10.98], [-4.0, 1.39, 10.94], [-3.99, 0.0, 12.96], [-2.0, 4.24, 12.96], [-2.0, 2.82, 14.96], [-3.99, 1.41, 14.96], [-3.99, 0.0, 16.95], [-2.0, 4.24, 16.95], [-2.0, 2.82, 18.95], [-3.99, 1.41, 18.95], [-3.99, 0.0, 20.95], [-2.0, 4.24, 20.95], [-2.0, 2.82, 22.94], [-3.99, 1.41, 22.94], [-3.98, 5.62, 24.93], [-2.0, 4.22, 24.95], [-2.0, 2.86, 27.0], [-3.96, 1.4, 26.9], [-4.05, 0.05, 28.91], [-2.06, 4.37, 28.92], [-9.99, 2.42, 7.39], [-0.01, 1.23, 6.72], [-0.0, 0.01, 8.88], [-9.99, 4.25, 8.98], [-9.99, 2.81, 10.98], [-0.0, 1.39, 10.94], [-11.98, 0.0, 12.96], [-9.99, 4.24, 12.96], [-9.99, 2.82, 14.96], [0.0, 1.41, 14.96], [0.0, 0.0, 16.95], [-9.99, 4.24, 16.95], [-9.99, 2.82, 18.95], [-11.98, 1.41, 18.95], [-11.98, 0.0, 20.95], [-9.99, 4.24, 20.95], [-9.99, 2.82, 22.94], [0.0, 1.41, 22.94], [-0.02, -0.0, 24.93], [-9.99, 4.25, 24.93], [-9.97, 2.82, 26.91], [-11.98, 1.48, 26.87], [-0.0, 5.62, 28.72], [-10.05, 4.18, 28.89], [-4.63, 0.7, 41.28], [-3.62, 4.93, 40.69], [-6.49, 0.7, 40.66], [-2.44, 0.7, 40.2], [-4.04, 4.94, 38.9], [-2.93, 0.7, 38.35], [-5.93, 4.94, 38.33], [-1.83, 4.94, 37.78], [-3.46, 0.7, 36.53], [-2.35, 4.94, 35.97], [-5.35, 0.7, 35.97], [-1.25, 0.69, 35.4], [-2.87, 4.89, 34.16], [-1.78, 0.64, 33.57], [-4.78, 4.94, 33.64], [-6.64, 4.99, 33.05], [-2.32, 0.57, 31.74], [-7.23, 5.14, 31.11], [-4.26, 0.75, 31.23], [-6.13, 0.88, 30.59], [-10.62, 0.7, 41.28], [-9.61, 4.93, 40.69], [-0.49, 0.7, 40.66], [-8.43, 0.7, 40.2], [-10.03, 4.94, 38.9], [-8.92, 0.7, 38.35], [-11.92, 4.94, 38.33], [-7.82, 4.94, 37.78], [-9.45, 0.7, 36.53], [-8.34, 4.94, 35.97], [-11.34, 0.7, 35.97], [-7.24, 0.71, 35.41], [-8.86, 4.98, 34.16], [-7.75, 0.75, 33.59], [-10.77, 4.93, 33.62], [-0.66, 4.88, 33.02], [-8.28, 0.83, 31.8], [-1.21, 4.75, 31.16], [-10.17, 0.7, 31.26], [-0.1, 0.58, 30.55], [-4.63, 3.52, 41.28], [-3.62, 2.11, 40.69], [-6.49, 3.52, 40.66], [-2.44, 3.52, 40.2], [-4.04, 2.11, 38.9], [-2.93, 3.52, 38.35], [-5.93, 2.11, 38.33], [-1.83, 2.11, 37.78], [-3.46, 3.52, 36.53], [-2.35, 2.11, 35.97], [-5.35, 3.52, 35.97], [-1.24, 3.52, 35.41], [-2.88, 2.07, 34.16], [-1.77, 3.47, 33.6], [-4.77, 2.13, 33.59], [-6.66, 2.19, 33.0], [-2.31, 3.4, 31.81], [-7.19, 2.23, 31.19], [-4.2, 3.53, 31.21], [-6.11, 3.67, 30.45], [-10.62, 3.52, 41.28], [-9.61, 2.11, 40.69], [-0.49, 3.52, 40.66], [-8.43, 3.52, 40.2], [-10.03, 2.11, 38.9], [-8.92, 3.52, 38.35], [-11.92, 2.11, 38.33], [-7.82, 2.11, 37.78], [-9.45, 3.52, 36.53], [-8.34, 2.11, 35.97], [-11.34, 3.52, 35.97], [-7.24, 3.53, 35.4], [-8.87, 2.15, 34.15], [-7.76, 3.59, 33.57], [-10.76, 2.1, 33.58], [-0.67, 2.04, 33.02], [-8.3, 3.65, 31.73], [-1.18, 1.99, 31.24], [-10.23, 3.46, 31.25], [-0.12, 3.34, 30.69]], "largest_force_eV_per_A": 0.022}, "notes_on_the_results": {"known_limit": "Against measurements of liquid metals on crystals with a gap, this method's works of separation did worse than predicting no change. They are those of ideal, clean faces, and can be many times the measured ones, above all on diamond, SiC and nitrides. Our DFT code often warns that a k-mesh, which is shifted off Γ, lacks the crystal's symmetry. For 107 bulk crystals with that warning, the HSE06 gaps were within 0.1 eV of VASP's. Its effect on the slabs is untested. "}, "run_times": ["structure search with the learned potential PET-MAD and D3 (152 atoms): 272 s on 16 vCPUs (AMD EPYC).", "r²SCAN+rVV10 potentials and edges of a bulk crystal in our DFT code (2 atoms): 9 s on 16 vCPUs (Intel Xeon).", "HSE06 band edges of a bulk crystal in our DFT code (2 atoms): 11 s on 16 vCPUs (Intel Xeon).", "r²SCAN+rVV10 relaxation of a slab in our DFT code, 3 runs (72 to 152 atoms): 107 to 825 s each on 16 vCPUs (Intel Xeon).", "r²SCAN+rVV10 single point of a slab in our DFT code (152 atoms): 400 s on 60 vCPUs (Intel Xeon).", "r²SCAN+rVV10 single point of a slab in our DFT code, 2 runs (72 to 80 atoms): 162 to 181 s each on 16 vCPUs (Intel Xeon)."]}